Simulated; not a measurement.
{"subject": "Diffusion of Cu along the Σ19 (331)[1-10] symmetric tilt boundary of Al (fcc)", "series": ["Solutes and the host's own atoms diffusing along the Σ19 (331)[1-10] symmetric tilt boundary of Al (fcc), in which the moving element changes", "Diffusion of Cu along grain boundaries of Al (fcc), in which the boundary changes", "Diffusion of Cu along the Σ19 (331)[1-10] symmetric tilt boundary of metals, in which the host changes"], "method": "Plane-wave PAW r²SCAN, at a cutoff of 450 eV, with no spin–orbit coupling, zero-point energy, tunnelling or entropy. The periodic cell has 150 sites and one defect, 9.4 Å from its images. Its size is fixed, as are the atoms at its second boundary, 14.2 Å away. The perfect crystal's cell has 108 sites, and meshes that are about as dense. A learned potential proposed the defect's forms and the hops between them, some of several atoms at once, within about 4.5 Å of the boundary. An optimiser of ours then relaxed on r²SCAN's forces the forms that might be lowest, and the forms and saddles of the lowest routes, aiming at 0.03 eV/Å, on 4 k-points and with a Gaussian smearing of 0.25 eV. Those runs had no spin. It passed by those of the host's hops that the potential, corrected by the case's DFT results, put about 0.3 eV or more under their route's top. Hops in which atoms pass from site to site in a ring round the cell were left out. Each relaxed hop was traced from end to end, in steps that move no atom by more than about 1 Å, so a short one may have no points but its ends and its top. No frequencies were calculated. Each energy is a single point on 22 k-points, with a search for lower electronic states, extrapolated from a smearing of 0.15 eV. There the program solves a few k-points and interpolates to the rest, and the search's trials take a coarser mesh. The other methods are such single points on r²SCAN's deciding structures, on 22 k-points, scaled to their own volume of Al: PBEsol (360 eV, lengths × 1.0048) and RPBE (360 eV, lengths × 1.0177). Lengths, charges and moments are r²SCAN's. A route is a chain of hops that carries Cu on without end, at least partly along the named direction, and its migration barrier is its highest point over that defect's lowest form. A guest and its vacancy or extra atom travel together, within about half the cell's width, so routes on which they part are left out. Each activation energy counts from the lowest state in its own cell, so where the boundary binds the mover it can have a higher one than the crystal and still carry more. An activation energy adds the cost of forming that defect from the lowest state of Cu in the same cell, with the host's atoms taken from or given to the perfect crystal.", "known_errors": "In random cases without a gap, a second search, twice as hard and on another potential, changed the easiest direction's value by 0.03 eV on average (2% of the mean value), and by over 0.1 eV in 4 of 32, and the other direction's by 0.02 eV on average (1% of the mean value), and by over 0.1 eV in 3 of 32. In tests, mostly of metals' grain boundaries, a new search in a cell of about twice the area changed the easiest direction's value by 0.15 eV on average (8% of the mean value), and by over 0.1 eV in 7 of 12, and the other direction's by 0.13 eV on average (6% of the mean value), and by over 0.1 eV in 3 of 11. One ordered boundary or interface at 0 K isn't a real one, which is more disordered and has many routes.", "lab_check": "This sort missed its lab check, of activation energies in metals. Differences between guests in one metal were off by 0.41 eV, or 148% of their measured size. Differences between metals' self-diffusion were off by 0.50 eV, or 54% of their measured size. Most guests' measurements are of the triple product, which includes segregation, and were compared with the route's top over the guest in the perfect crystal. The median of three of our higher-energy boundaries stood for a polycrystal. Each was taken in its easiest direction, though a real polycrystal needs the harder ones too.", "clean_boundary": {"method": "r²SCAN", "crystal": "fcc", "sigma": 19, "disorientation_deg": 26.53, "energy_J_m2": 0.6, "excess_volume_A": 0.47, "work_of_separation_J_m2": 1.59, "roomiest_hole_radius_A": 2.24, "roomiest_hole_radius_in_the_bulk_A": 2.0, "repeat_in_coincidence_cells": 1, "found_by": "A search of 1,290 trials on interatomic potentials, ranked by the learned PET-MAD, varied the grains' slide, the boundary's number of atoms and its repeat, at the crystal's composition. r²SCAN relaxed the lowest candidates, and this is the lowest of those that ended soundly, or the simplest that ties with it. Another form lies within 3% of its energy."}, "doubts": ["Some of these results are doubtful; see the notes after them."], "in_the_perfect_crystal": [{"defect": "Cu on a site", "searched": {"PET-MAD": {"starts": 5, "forms": 1}, "r²SCAN": {"forms": 1}}, "forms": [{"form": "A", "Cu": {"neighbours_A": {"Al": [2.77, 2.77, 2.78, 2.78, 2.78, 2.78, 2.79, 2.79, 2.79, 2.79, 2.79, 2.79]}, "next_atom_beyond_those_A": 3.99, "Voronoi_volume_A3": 15.3, "from_the_nearest_Al_site_A": 0.01}, "over_the_lowest_form_eV": {"r²SCAN": 0.0}}], "lowest_form_over_the_lowest_state_of_Cu_here_eV": {"r²SCAN": 0.0, "PBEsol": 0.0, "RPBE": 0.0}}, {"defect": "Cu in place of Al, with one Al vacancy", "searched": {"PET-MAD": {"starts": 20, "forms": 4, "paths": 6}, "r²SCAN": {"forms": 4, "paths": 2}}, "forms": [{"form": "A", "Cu": {"neighbours_A": {"Al": [2.73, 2.75, 2.75, 2.75, 2.75, 2.75, 2.75, 2.76, 2.76, 2.78, 2.79]}, "next_atom_beyond_those_A": 3.96, "Voronoi_volume_A3": 15.8, "from_the_nearest_Al_site_A": 0.06}, "emptiest_Al_site_before_it_was_emptied": {"neighbours_A": {"Al": [2.82, 2.82, 2.82, 2.82, 2.82, 2.82, 2.82, 2.82, 2.82, 2.82, 2.82, 2.82]}, "next_atom_beyond_those_A": 3.99, "Voronoi_volume_A3": 15.9}, "nearest_atom_to_that_site_now_A": 2.71, "Cu_to_that_A": 2.89, "over_the_lowest_form_eV": {"r²SCAN": 0.0}}, {"form": "B", "Cu": {"neighbours_A": {"Al": [2.76, 2.77, 2.77, 2.77, 2.78, 2.78, 2.79, 2.79, 2.8, 2.8, 2.8, 2.82]}, "next_atom_beyond_those_A": 3.98, "Voronoi_volume_A3": 15.3, "from_the_nearest_Al_site_A": 0.04}, "emptiest_Al_site_before_it_was_emptied": {"neighbours_A": {"Al": [2.82, 2.82, 2.82, 2.82, 2.82, 2.82, 2.82, 2.82, 2.82, 2.82, 2.82, 2.82]}, "next_atom_beyond_those_A": 3.99, "Voronoi_volume_A3": 15.9}, "nearest_atom_to_that_site_now_A": 2.78, "Cu_to_that_A": 5.61, "over_the_lowest_form_eV": {"r²SCAN": 0.02}}], "lowest_form_over_the_lowest_state_of_Cu_here_eV": {"r²SCAN": 0.73, "PBEsol": 0.75, "RPBE": 0.64}, "main_hops": [{"hop": 1, "between_forms": ["A", "A"], "atoms_that_move_A": [["Cu", 2.95]], "Cu_at_the_top": {"neighbours_A": {"Al": [2.47, 2.47, 2.47, 2.47, 3.02, 3.02, 3.04, 3.04]}, "next_atom_beyond_those_A": 3.71, "Voronoi_volume_A3": 18.8}, "top_over_its_two_ends_eV": {"r²SCAN": [0.65, 0.65]}, "top_over_the_lowest_form_eV": {"r²SCAN": 0.65}}], "lowest_route_in_any_direction": {"hops_in_a_repeat": 4, "repeat_A": 2.83, "highest_hop": 1, "migration_barrier_eV": {"r²SCAN": 0.65, "PBEsol": 0.59, "RPBE": 0.51}}}, {"defect": "Cu as an interstitial, or on a site beside an interstitial Al atom", "not_calculated": "The learned potential put this defect's forms, and any routes that it found, over 1 eV above another's."}], "at_the_boundary": [{"defect": "Cu on a site", "searched": {"PET-MAD": {"starts": 21, "forms": 5}, "r²SCAN": {"forms": 1}}, "forms": [{"form": "A", "Cu": {"height_A": 1.43, "neighbours_A": {"Al": [2.49, 2.54, 2.6, 2.6, 2.74, 2.74, 2.75, 2.76, 2.86, 2.87]}, "next_atom_beyond_those_A": 3.83, "Voronoi_volume_A3": 14.9, "from_the_nearest_Al_site_A": 0.17}, "over_the_lowest_form_eV": {"r²SCAN": 0.0}}], "lowest_form_over_the_lowest_state_of_Cu_here_eV": {"r²SCAN": 0.11, "PBEsol": 0.14, "RPBE": 0.09}}, {"defect": "Cu in place of Al, with one Al vacancy", "searched": {"PET-MAD": {"starts": 110, "forms": 106, "paths": 434}, "r²SCAN": {"forms": 18, "paths": 15, "further_tops_looked_at": 12}}, "forms": [{"form": "A", "Cu": {"height_A": 1.4, "neighbours_A": {"Al": [2.46, 2.51, 2.53, 2.56, 2.57, 2.64, 2.66, 2.7, 2.8]}, "next_atom_beyond_those_A": 3.72, "Voronoi_volume_A3": 14.2, "from_the_nearest_Al_site_A": 0.32}, "emptiest_Al_site_before_it_was_emptied": {"height_A": 1.3, "neighbours_A": {"Al": [2.59, 2.72, 2.74, 2.74, 2.78, 2.78, 2.82, 2.82, 2.93, 2.93]}, "next_atom_beyond_those_A": 3.83, "Voronoi_volume_A3": 16.9}, "nearest_atom_to_that_site_now_A": 2.16, "Cu_to_that_A": 3.01, "host_atoms_well_off_their_sites": 1, "over_the_lowest_form_eV": {"r²SCAN": 0.0}}, {"form": "B", "Cu": {"height_A": 1.43, "neighbours_A": {"Al": [2.49, 2.54, 2.6, 2.6, 2.75, 2.75, 2.75, 2.75, 2.86, 2.88]}, "next_atom_beyond_those_A": 3.82, "Voronoi_volume_A3": 14.9, "from_the_nearest_Al_site_A": 0.19}, "emptiest_Al_site_before_it_was_emptied": {"height_A": 0.0, "neighbours_A": {"Al": [2.82, 2.82, 2.89, 2.89, 2.89, 2.89, 2.93, 2.93, 2.93, 2.93, 3.03, 3.03]}, "next_atom_beyond_those_A": 4.14, "Voronoi_volume_A3": 17.8}, "nearest_atom_to_that_site_now_A": 2.8, "Cu_to_that_A": 4.32, "over_the_lowest_form_eV": {"r²SCAN": 0.43}}, {"form": "C", "Cu": {"height_A": 4.04, "neighbours_A": {"Al": [2.65, 2.67, 2.68, 2.69, 2.7, 2.73, 2.76, 2.77, 2.92, 2.93, 3.01, 3.09]}, "next_atom_beyond_those_A": 3.86, "Voronoi_volume_A3": 15.3, "from_the_nearest_Al_site_A": 0.13}, "emptiest_Al_site_before_it_was_emptied": {"height_A": 1.3, "neighbours_A": {"Al": [2.59, 2.72, 2.74, 2.74, 2.78, 2.78, 2.82, 2.82, 2.93, 2.93]}, "next_atom_beyond_those_A": 3.83, "Voronoi_volume_A3": 16.9}, "nearest_atom_to_that_site_now_A": 2.26, "Cu_to_that_A": 3.98, "over_the_lowest_form_eV": {"r²SCAN": 0.44}}, {"form": "D", "Cu": {"height_A": 2.1, "neighbours_A": {"Al": [2.66, 2.69, 2.69, 2.72, 2.74, 2.74, 2.75, 2.84, 2.86, 2.92]}, "next_atom_beyond_those_A": 3.89, "Voronoi_volume_A3": 16.9, "from_the_nearest_Al_site_A": 0.2}, "emptiest_Al_site_before_it_was_emptied": {"height_A": 3.93, "neighbours_A": {"Al": [2.72, 2.78, 2.78, 2.81, 2.81, 2.81, 2.82, 2.82, 2.89, 2.89, 2.95, 2.95]}, "next_atom_beyond_those_A": 3.92, "Voronoi_volume_A3": 16.1}, "nearest_atom_to_that_site_now_A": 2.51, "Cu_to_that_A": 2.89, "over_the_lowest_form_eV": {"r²SCAN": 0.61}}, {"form": "E", "Cu": {"height_A": 2.47, "neighbours_A": {"Al": [2.41, 2.47, 2.48, 2.49, 2.57, 2.6, 2.77, 2.77]}, "next_atom_beyond_those_A": 3.35, "Voronoi_volume_A3": 15.0, "from_the_nearest_Al_site_A": 0.78}, "emptiest_Al_site_before_it_was_emptied": {"height_A": 3.93, "neighbours_A": {"Al": [2.72, 2.78, 2.78, 2.81, 2.81, 2.81, 2.82, 2.82, 2.89, 2.89, 2.95, 2.95]}, "next_atom_beyond_those_A": 3.92, "Voronoi_volume_A3": 16.1}, "nearest_atom_to_that_site_now_A": 2.37, "Cu_to_that_A": 2.37, "host_atoms_well_off_their_sites": 1, "over_the_lowest_form_eV": {"r²SCAN": 0.88}}], "lowest_form_over_the_lowest_state_of_Cu_here_eV": {"r²SCAN": 0.51, "PBEsol": 0.46, "RPBE": 0.41}, "main_hops": [{"hop": 1, "between_forms": ["A", "A"], "atoms_that_move_A": [["Cu", 3.16]], "Cu_at_the_top": {"height_A": 1.25, "neighbours_A": {"Al": [2.41, 2.44, 2.54, 2.55, 2.57, 2.76, 2.81]}, "next_atom_beyond_those_A": 3.55, "Voronoi_volume_A3": 16.8}, "top_over_its_two_ends_eV": {"r²SCAN": [0.45, 0.45]}, "top_over_the_lowest_form_eV": {"r²SCAN": 0.45}}, {"hop": 2, "between_forms": ["A", "B"], "atoms_that_move_A": [["Al", 2.85], ["Al", 2.19]], "Al_at_the_top": {"height_A": 0.37, "neighbours_A": {"Al": [2.65, 2.76, 2.82, 2.82, 2.92, 2.98, 3.07, 3.08, 3.4], "Cu": [3.08]}, "next_atom_beyond_those_A": 3.76, "Voronoi_volume_A3": 20.5}, "top_over_its_two_ends_eV": {"r²SCAN": [0.58, 0.15]}, "top_over_the_lowest_form_eV": {"r²SCAN": 0.58}}, {"hop": 3, "between_forms": ["C", "one that isn't listed"], "atoms_that_move_A": [["Al", 2.81]], "Al_at_the_top": {"height_A": 1.16, "neighbours_A": {"Al": [2.55, 2.6, 2.66, 2.71, 2.74, 2.89]}, "next_atom_beyond_those_A": 3.28, "Voronoi_volume_A3": 20.1}, "top_over_the_lowest_form_eV": {"r²SCAN": 0.9}}, {"hop": 4, "between_forms": ["C", "E"], "atoms_that_move_A": [["Cu", 2.47], ["Al", 1.64]], "Cu_at_the_top": {"height_A": 3.16, "neighbours_A": {"Al": [2.42, 2.47, 2.49, 2.53, 2.58, 2.62, 2.71]}, "next_atom_beyond_those_A": 3.34, "Voronoi_volume_A3": 16.1}, "top_over_its_two_ends_eV": {"r²SCAN": [0.49, 0.05]}, "top_over_the_lowest_form_eV": {"r²SCAN": 0.93}}, {"hop": 5, "between_forms": ["E", "D"], "atoms_that_move_A": [["Al", 1.73]], "Al_at_the_top": {"height_A": 0.87, "neighbours_A": {"Cu": [2.46], "Al": [2.54, 2.66, 2.68, 2.86, 3.03, 3.07, 3.07, 3.1]}, "next_atom_beyond_those_A": 3.39, "Voronoi_volume_A3": 17.9}, "top_over_its_two_ends_eV": {"r²SCAN": [0.07, 0.34]}, "top_over_the_lowest_form_eV": {"r²SCAN": 0.95}}, {"hop": 6, "between_forms": ["one that isn't listed", "one that isn't listed"], "atoms_that_move_A": [["Cu", 2.86], ["Al", 2.64], ["Al", 1.41]], "Cu_at_the_top": {"height_A": 1.94, "neighbours_A": {"Al": [2.45, 2.49, 2.51, 2.52, 2.62, 2.67, 2.89]}, "next_atom_beyond_those_A": 3.17, "Voronoi_volume_A3": 15.7}, "top_over_the_lowest_form_eV": {"r²SCAN": 0.97}}], "lowest_route_along_[1-10]": {"hops_in_a_repeat": 3, "repeat_A": {"[1-10]": 2.82, "[11-6]": 0.0}, "highest_hop": 2, "migration_barrier_eV": {"r²SCAN": 0.58, "PBEsol": 0.56, "RPBE": 0.47}}, "lowest_route_along_[11-6]": {"highest_hop": 6, "migration_barrier_eV": {"r²SCAN": 0.97, "PBEsol": 0.9, "RPBE": 0.75}}}, {"defect": "Cu as an interstitial, or on a site beside an interstitial Al atom", "searched": {"PET-MAD": {"starts": 120, "forms": 38, "paths": 713}, "r²SCAN": {"forms": 7, "paths": 6, "further_tops_looked_at": 14}}, "forms": [{"form": "A", "Cu": {"height_A": 0.0, "neighbours_A": {"Al": [2.36, 2.36, 2.52, 2.52, 2.53, 2.53, 2.66, 2.67]}, "next_atom_beyond_those_A": 3.53, "Voronoi_volume_A3": 13.9, "from_the_nearest_Al_site_A": 2.06}, "over_the_lowest_form_eV": {"r²SCAN": 0.0}}, {"form": "B", "Cu": {"height_A": 0.0, "neighbours_A": {"Al": [2.71, 2.71, 2.79, 2.8, 2.81, 2.84, 2.86, 2.86, 2.86, 2.86, 3.12, 3.12]}, "next_atom_beyond_those_A": 4.15, "Voronoi_volume_A3": 16.7, "from_the_nearest_Al_site_A": 0.08}, "Al_atom_farthest_off_a_site": {"height_A": 0.0, "neighbours_A": {"Al": [2.5, 2.5, 2.6, 2.6, 2.66, 2.79, 2.79, 2.91, 3.05, 3.05]}, "next_atom_beyond_those_A": 3.83, "Voronoi_volume_A3": 15.5, "from_the_nearest_Al_site_A": 2.07}, "Cu_to_that_A": 4.59, "host_atoms_well_off_their_sites": 1, "over_the_lowest_form_eV": {"r²SCAN": 1.12}}, {"form": "C", "Cu": {"height_A": 0.0, "neighbours_A": {"Al": [2.5, 2.5, 2.55, 2.55, 2.58, 2.58, 3.03, 3.22]}, "next_atom_beyond_those_A": 3.83, "Voronoi_volume_A3": 18.1, "from_the_nearest_Al_site_A": 1.7}, "Al_atom_farthest_off_a_site": {"height_A": 0.0, "neighbours_A": {"Al": [2.5, 2.5, 2.61, 2.61, 2.66, 2.8, 2.8, 2.89, 3.05, 3.05]}, "next_atom_beyond_those_A": 3.91, "Voronoi_volume_A3": 15.6, "from_the_nearest_Al_site_A": 2.07}, "Cu_to_that_A": 4.59, "host_atoms_well_off_their_sites": 1, "over_the_lowest_form_eV": {"r²SCAN": 1.21}}], "lowest_form_over_the_lowest_state_of_Cu_here_eV": {"r²SCAN": 0.0, "PBEsol": 0.0, "RPBE": 0.0}, "main_hops": [{"hop": 1, "between_forms": ["A", "A"], "atoms_that_move_A": [["Cu", 2.82]], "Cu_at_the_top": {"height_A": 0.0, "neighbours_A": {"Al": [2.37, 2.41, 2.41, 2.49, 2.49, 2.52, 2.52]}, "next_atom_beyond_those_A": 3.43, "Voronoi_volume_A3": 14.3}, "top_over_its_two_ends_eV": {"r²SCAN": [0.19, 0.19]}, "top_over_the_lowest_form_eV": {"r²SCAN": 0.19}}, {"hop": 2, "between_forms": ["one that isn't listed", "one that isn't listed"], "atoms_that_move_A": [["Cu", 2.89]], "Cu_at_the_top": {"height_A": 0.19, "neighbours_A": {"Al": [2.32, 2.35, 2.39, 2.41, 2.44, 2.57, 2.91]}, "next_atom_beyond_those_A": 3.55, "Voronoi_volume_A3": 15.2}, "top_over_the_lowest_form_eV": {"r²SCAN": 1.27}}, {"hop": 3, "between_forms": ["B", "one that isn't listed"], "atoms_that_move_A": [["Al", 1.7], ["Al", 1.66], ["Cu", 1.09]], "Cu_at_the_top": {"height_A": 0.57, "neighbours_A": {"Al": [2.52, 2.55, 2.57, 2.58, 2.68, 2.7, 2.7, 2.71, 2.81]}, "next_atom_beyond_those_A": 3.67, "Voronoi_volume_A3": 15.2}, "top_over_the_lowest_form_eV": {"r²SCAN": 1.3}}, {"hop": 4, "between_forms": ["C", "A"], "atoms_that_move_A": [["Al", 2.88], ["Al", 2.7], ["Cu", 1.66]], "Cu_at_the_top": {"height_A": 0.0, "neighbours_A": {"Al": [2.49, 2.49, 2.58, 2.58, 2.62, 2.62, 2.66, 3.01]}, "next_atom_beyond_those_A": 3.71, "Voronoi_volume_A3": 16.9}, "top_over_its_two_ends_eV": {"r²SCAN": [0.09, 1.3]}, "top_over_the_lowest_form_eV": {"r²SCAN": 1.3}}, {"hop": 5, "between_forms": ["C", "B"], "atoms_that_move_A": [["Cu", 1.72]], "Cu_at_the_top": {"height_A": 0.0, "neighbours_A": {"Al": [2.55, 2.55, 2.56, 2.56, 2.81, 2.89]}, "next_atom_beyond_those_A": 3.18, "Voronoi_volume_A3": 18.3}, "top_over_its_two_ends_eV": {"r²SCAN": [0.11, 0.2]}, "top_over_the_lowest_form_eV": {"r²SCAN": 1.32}}], "lowest_route_along_[1-10]": {"hops_in_a_repeat": 1, "repeat_A": {"[1-10]": 2.82, "[11-6]": 0.0}, "highest_hop": 1, "migration_barrier_eV": {"r²SCAN": 0.19, "PBEsol": 0.18, "RPBE": 0.18}}, "lowest_route_along_[11-6]": {"hops_in_a_repeat": 6, "repeat_A": {"[1-10]": 1.41, "[11-6]": 6.16}, "highest_hop": 5, "migration_barrier_eV": {"r²SCAN": 1.32, "PBEsol": 1.24, "RPBE": 1.05}}}], "result": {"in the perfect crystal": {"carried_in_r²SCAN_by": "Cu in place of Al, with one Al vacancy", "activation_energy_eV": {"r²SCAN": 1.39, "PBEsol": 1.34, "RPBE": 1.14}}, "along [1-10]": {"carried_in_r²SCAN_by": "Cu as an interstitial, or on a site beside an interstitial Al atom", "activation_energy_eV": {"r²SCAN": 0.19, "PBEsol": 0.18, "RPBE": 0.18}}, "along [11-6]": {"carried_in_r²SCAN_by": "Cu as an interstitial, or on a site beside an interstitial Al atom", "activation_energy_eV": {"r²SCAN": 1.32, "PBEsol": 1.24, "RPBE": 1.05}}, "segregation_energy_eV_negative_if_bound": {"r²SCAN": -0.34, "PBEsol": -0.4, "RPBE": -0.29}, "easiest_top_over_the_lowest_state_in_the_perfect_crystal_eV": {"r²SCAN": -0.15, "PBEsol": -0.21, "RPBE": -0.11}, "easiest_direction_less_the_perfect_crystal_eV": {"r²SCAN": -1.2, "PBEsol": -1.15, "RPBE": -0.96}, "agreement": "The methods agree on the sign. In r²SCAN, PBEsol and RPBE the activation energy is lower along the boundary. They span 0.24 eV, or 20% of the largest.", "with_the_segregation_energy_counted": {"about": "That difference plus the segregation energy is the change in the activation energy of the flux of Cu, while it's dilute and in equilibrium with the perfect crystal. A strongly bound one soon fills its sites, and then gains less.", "easiest_direction_less_the_perfect_crystal_eV": {"r²SCAN": -1.54, "PBEsol": -1.55, "RPBE": -1.25}, "agreement": "The methods agree on the sign. In r²SCAN, PBEsol and RPBE that flux has a lower activation energy along the boundary. They span 0.30 eV, or 19% of the largest."}, "log10_rates": {"about": "The common logarithm of (kT/h) exp(−E/kT), per second, with that activation energy as E. The prefactor is assumed, and entropies and correlation are left out, so it may be off by a few powers of ten.", "at_100_C": {"easiest direction": {"r²SCAN": 10.3, "PBEsol": 10.5, "RPBE": 10.5, "spread": 0.2}, "perfect crystal": {"r²SCAN": -5.9, "PBEsol": -5.2, "RPBE": -2.5, "spread": 3.4}}, "at_400_C": {"easiest direction": {"r²SCAN": 11.7, "PBEsol": 11.8, "RPBE": 11.8, "spread": 0.1}, "perfect crystal": {"r²SCAN": 2.7, "PBEsol": 3.1, "RPBE": 4.6, "spread": 1.9}}}}, "structures": {"of": "Cu as an interstitial, or on a site beside an interstitial Al atom, at the boundary, relaxed in r²SCAN", "cell_A": [[7.0616, -6.1562, 0.0], [7.0616, 6.1562, 0.0], [0.0, 0.0, 28.4413]], "boundary_at_z_A": 14.22, "symbols": "Al Al Al Al Al Al Al Al Al Al Al Al Al Al Al Al Al Al Al Al Al Al Al Al Al Al Al Al Al Al Al Al Al Al Al Al Al Al Al Al Al Al Al Al Al Al Al Al Al Al Al Al Al Al Al Al Al Al Al Al Al Al Al Al Al Al Al Al Al Al Al Al Al Al Al Al Al Al Al Al Al Al Al Al Al Al Al Al Al Al Al Al Al Al Al Al Al Al Al Al Al Al Al Al Al Al Al Al Al Al Al Al Al Al Al Al Al Al Al Al Al Al Al Al Al Al Al Al Al Al Al Al Al Al Al Al Al Al Al Al Al Al Al Al Al Al Al Al Al Al Cu", "lowest_form_A": [[1.41, 4.58, 0.0], [1.41, 0.63, 1.3], [0.0, 2.94, 1.92], [0.0, 2.94, 26.52], [1.41, 0.63, 27.14], [4.24, 4.58, 0.0], [4.24, 0.63, 1.3], [2.82, 2.94, 1.92], [2.82, 2.94, 26.52], [4.24, 0.63, 27.14], [7.06, 4.58, 0.0], [7.06, 0.63, 1.3], [5.65, 2.94, 1.92], [5.65, 2.94, 26.52], [7.06, 0.63, 27.14], [9.89, 4.58, 0.0], [9.89, 0.63, 1.3], [8.47, 2.94, 1.92], [8.47, 2.94, 26.52], [9.89, 0.63, 27.14], [12.71, 4.58, 0.0], [12.71, 0.63, 1.3], [11.3, 2.94, 1.92], [11.3, 2.94, 26.52], [12.71, 0.63, 27.14], [1.41, 5.14, 2.97], [1.41, 1.31, 3.92], [0.0, 3.55, 4.78], [1.42, 5.83, 5.7], [1.42, 1.95, 6.64], [0.01, 4.21, 7.53], [0.01, 0.34, 8.46], [1.43, 2.61, 9.4], [0.02, 4.85, 10.26], [0.02, 1.03, 11.21], [1.44, 3.24, 12.28], [0.02, 5.55, 12.92], [0.03, 1.61, 14.22], [0.02, 5.55, 15.52], [1.44, 3.24, 16.16], [0.02, 1.03, 17.23], [0.02, 4.85, 18.18], [1.43, 2.61, 19.04], [0.01, 0.34, 19.98], [0.01, 4.21, 20.91], [1.42, 1.95, 21.8], [1.42, 5.83, 22.74], [0.0, 3.55, 23.66], [1.41, 1.31, 24.52], [1.41, 5.14, 25.48], [4.24, 5.14, 2.97], [4.24, 1.31, 3.92], [2.83, 3.56, 4.78], [4.24, 5.83, 5.71], [4.24, 1.95, 6.65], [2.83, 4.21, 7.54], [2.84, 0.34, 8.47], [4.24, 2.61, 9.4], [2.84, 4.86, 10.28], [2.84, 1.02, 11.23], [4.25, 3.24, 12.28], [2.84, 5.59, 12.92], [2.85, 1.64, 14.22], [2.85, 5.59, 15.52], [4.25, 3.24, 16.16], [2.84, 1.02, 17.21], [2.84, 4.86, 18.16], [4.24, 2.61, 19.04], [2.84, 0.34, 19.97], [2.83, 4.21, 20.91], [4.24, 1.95, 21.8], [4.24, 5.83, 22.74], [2.83, 3.56, 23.66], [4.24, 1.31, 24.52], [4.24, 5.14, 25.48], [7.06, 5.14, 2.96], [7.06, 1.31, 3.92], [5.65, 3.55, 4.78], [7.06, 5.83, 5.7], [7.07, 1.95, 6.64], [5.66, 4.21, 7.53], [5.66, 0.34, 8.46], [7.07, 2.61, 9.39], [5.66, 4.85, 10.26], [5.66, 1.03, 11.21], [7.06, 3.23, 12.23], [5.68, 5.55, 12.92], [5.67, 1.61, 14.22], [5.68, 5.54, 15.52], [7.06, 3.23, 16.22], [5.67, 1.03, 17.23], [5.66, 4.85, 18.18], [7.07, 2.61, 19.06], [5.66, 0.34, 19.98], [5.66, 4.21, 20.91], [7.07, 1.95, 21.8], [7.06, 5.83, 22.74], [5.65, 3.55, 23.66], [7.06, 1.31, 24.52], [7.06, 5.14, 25.48], [9.88, 5.14, 2.97], [9.89, 1.31, 3.91], [8.48, 3.56, 4.77], [9.89, 5.83, 5.71], [9.89, 1.95, 6.62], [8.48, 4.22, 7.52], [8.48, 0.32, 8.46], [9.9, 2.59, 9.32], [8.48, 4.86, 10.25], [8.48, 1.01, 11.2], [9.9, 3.2, 11.98], [8.48, 5.54, 12.9], [8.49, 1.69, 14.22], [8.48, 5.55, 15.54], [9.9, 3.2, 16.46], [8.48, 1.01, 17.24], [8.48, 4.86, 18.19], [9.9, 2.59, 19.12], [8.48, 0.32, 19.98], [8.48, 4.22, 20.92], [9.89, 1.94, 21.82], [9.89, 5.83, 22.74], [8.48, 3.56, 23.67], [9.89, 1.31, 24.53], [9.88, 5.14, 25.48], [12.71, 5.14, 2.97], [12.71, 1.31, 3.92], [11.3, 3.56, 4.77], [12.72, 5.83, 5.7], [12.72, 1.95, 6.64], [11.31, 4.22, 7.52], [11.31, 0.32, 8.46], [12.73, 2.61, 9.39], [11.33, 4.87, 10.25], [11.34, 1.01, 11.2], [12.75, 3.23, 12.23], [11.34, 5.56, 12.9], [11.33, 1.68, 14.22], [11.34, 5.55, 15.54], [12.75, 3.22, 16.21], [11.34, 1.01, 17.24], [11.33, 4.87, 18.2], [12.73, 2.61, 19.05], [11.31, 0.32, 19.98], [11.31, 4.22, 20.92], [12.72, 1.95, 21.8], [12.72, 5.83, 22.74], [11.3, 3.56, 23.67], [12.71, 1.31, 24.52], [12.71, 5.14, 25.48], [9.92, 3.94, 14.22]], "top_of_the_easiest_route_A": [[1.41, 4.58, 0.0], [1.41, 0.63, 1.3], [0.0, 2.94, 1.92], [0.0, 2.94, 26.52], [1.41, 0.63, 27.14], [4.24, 4.58, 0.0], [4.24, 0.63, 1.3], [2.82, 2.94, 1.92], [2.82, 2.94, 26.52], [4.24, 0.63, 27.14], [7.06, 4.58, 0.0], [7.06, 0.63, 1.3], [5.65, 2.94, 1.92], [5.65, 2.94, 26.52], [7.06, 0.63, 27.14], [9.89, 4.58, 0.0], [9.89, 0.63, 1.3], [8.47, 2.94, 1.92], [8.47, 2.94, 26.52], [9.89, 0.63, 27.14], [12.71, 4.58, 0.0], [12.71, 0.63, 1.3], [11.3, 2.94, 1.92], [11.3, 2.94, 26.52], [12.71, 0.63, 27.14], [1.41, 5.14, 2.97], [1.42, 1.31, 3.92], [0.01, 3.56, 4.78], [1.42, 5.83, 5.71], [1.43, 1.96, 6.65], [0.02, 4.22, 7.54], [0.02, 0.34, 8.48], [1.44, 2.62, 9.4], [0.02, 4.86, 10.27], [0.01, 1.04, 11.2], [1.45, 3.21, 12.26], [0.02, 5.5, 12.91], [0.03, 1.64, 14.22], [0.02, 5.5, 15.53], [1.45, 3.21, 16.18], [0.01, 1.04, 17.24], [0.02, 4.86, 18.17], [1.44, 2.62, 19.04], [0.02, 0.34, 19.96], [0.02, 4.22, 20.9], [1.43, 1.96, 21.79], [1.42, 5.83, 22.73], [0.01, 3.56, 23.66], [1.42, 1.31, 24.52], [1.41, 5.14, 25.47], [4.24, 5.14, 2.97], [4.24, 1.31, 3.92], [2.83, 3.56, 4.78], [4.25, 5.83, 5.71], [4.25, 1.96, 6.65], [2.85, 4.22, 7.54], [2.85, 0.34, 8.48], [4.28, 2.62, 9.4], [2.86, 4.86, 10.28], [2.88, 1.04, 11.21], [4.29, 3.22, 12.28], [2.88, 5.51, 12.91], [2.86, 1.64, 14.22], [2.88, 5.51, 15.53], [4.29, 3.22, 16.16], [2.88, 1.04, 17.24], [2.86, 4.86, 18.17], [4.28, 2.62, 19.04], [2.85, 0.34, 19.96], [2.85, 4.22, 20.9], [4.25, 1.96, 21.79], [4.25, 5.83, 22.73], [2.83, 3.56, 23.66], [4.24, 1.31, 24.52], [4.24, 5.14, 25.47], [7.06, 5.14, 2.97], [7.07, 1.31, 3.92], [5.66, 3.56, 4.78], [7.07, 5.83, 5.71], [7.08, 1.96, 6.65], [5.67, 4.22, 7.54], [5.68, 0.34, 8.48], [7.09, 2.62, 9.4], [5.68, 4.86, 10.28], [5.7, 1.03, 11.23], [7.09, 3.23, 12.24], [5.67, 5.57, 12.92], [5.67, 1.58, 14.22], [5.67, 5.57, 15.52], [7.09, 3.23, 16.2], [5.7, 1.03, 17.21], [5.68, 4.86, 18.16], [7.09, 2.62, 19.04], [5.68, 0.34, 19.97], [5.67, 4.22, 20.9], [7.08, 1.96, 21.79], [7.07, 5.83, 22.73], [5.66, 3.56, 23.66], [7.07, 1.31, 24.52], [7.06, 5.14, 25.47], [9.89, 5.14, 2.97], [9.89, 1.31, 3.92], [8.48, 3.56, 4.78], [9.9, 5.83, 5.71], [9.9, 1.96, 6.65], [8.49, 4.22, 7.54], [8.5, 0.34, 8.48], [9.91, 2.61, 9.39], [8.5, 4.87, 10.27], [8.51, 1.0, 11.22], [9.94, 3.23, 12.18], [8.5, 5.68, 12.89], [8.5, 1.31, 14.22], [8.5, 5.68, 15.55], [9.94, 3.23, 16.26], [8.51, 1.0, 17.23], [8.5, 4.87, 18.17], [9.91, 2.61, 19.05], [8.5, 0.34, 19.97], [8.49, 4.22, 20.9], [9.9, 1.96, 21.79], [9.9, 5.83, 22.73], [8.48, 3.56, 23.66], [9.89, 1.31, 24.52], [9.89, 5.14, 25.47], [12.71, 5.14, 2.97], [12.72, 1.31, 3.92], [11.31, 3.56, 4.78], [12.72, 5.84, 5.71], [12.73, 1.96, 6.65], [11.32, 4.22, 7.54], [11.32, 0.34, 8.48], [12.73, 2.62, 9.4], [11.33, 4.87, 10.28], [11.32, 1.02, 11.22], [12.73, 3.22, 12.28], [11.34, 5.56, 12.92], [11.34, 1.61, 14.22], [11.34, 5.56, 15.52], [12.73, 3.22, 16.16], [11.32, 1.02, 17.22], [11.33, 4.87, 18.17], [12.73, 2.62, 19.04], [11.32, 0.34, 19.96], [11.32, 4.22, 20.9], [12.73, 1.96, 21.79], [12.72, 5.84, 22.73], [11.31, 3.56, 23.66], [12.72, 1.31, 24.52], [12.71, 5.14, 25.47], [8.59, 3.67, 14.22]]}, "notes_on_the_results": {"doubts": ["For Cu in place of Al, with one Al vacancy, at the boundary: at its highest point along [11-6] the two sides have sheared by 0.4 Å, which one defect couldn't do to a wide boundary, so that barrier may depend on the cell's width."]}, "run_times": ["search for forms and paths on the learned potential PET-MAD, 24 runs (107 to 151 atoms): 2 to 792 s each on 8 vCPUs (AMD EPYC, Intel Xeon).", "search for forms and paths on the learned potential PET-MAD, 2 runs (149 to 151 atoms): 2,176 to 9,101 s each on 16 vCPUs (AMD EPYC).", "r²SCAN relaxations of forms, paths and saddles in the DFT code, 59 runs (107 to 151 atoms): 45 to 1,171 s each on 8 vCPUs (AMD EPYC, Intel Xeon).", "r²SCAN single point, with a search for lower electronic states, in the DFT code, 21 runs (149 to 151 atoms): 19 to 38 s each on one H100.", "PBEsol stresses of the perfect crystal, for its lattice, in the DFT code (1 atoms): 4 s on 16 vCPUs (AMD EPYC).", "PBEsol single point, with a search for lower electronic states, in the DFT code, 10 runs (149 to 151 atoms): 14 to 22 s each on one H100.", "RPBE stresses of the perfect crystal, for its lattice, in the DFT code (1 atoms): 4 s on 16 vCPUs (AMD EPYC).", "RPBE single point, with a search for lower electronic states, in the DFT code, 10 runs (149 to 151 atoms): 14 to 21 s each on one H100.", "r²SCAN single point, with a search for lower electronic states, in the DFT code, 5 runs (107 to 108 atoms): 103 to 130 s each on 8 vCPUs (AMD EPYC).", "PBEsol single point, with a search for lower electronic states, in the DFT code, 5 runs (107 to 108 atoms): 45 to 67 s each on 8 vCPUs (AMD EPYC).", "RPBE single point, with a search for lower electronic states, in the DFT code, 5 runs (107 to 108 atoms): 45 to 63 s each on 8 vCPUs (AMD EPYC)."]}